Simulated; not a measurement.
{"formula": "Mn5B2As", "space_group": "I4/mcm", "property": "plasma frequency and Fermi velocity", "method": {"name": "r²SCAN", "program": "The DFT code and BoltzTraP2 26.3.1", "known_error": "In our tests on 28 metals, its plasma frequencies missed the measured ones by 13% in the median and were mostly too high, most of all in the magnets Fe and FeSn, at 1.7 and 2.6 times the measured."}, "notes": ["BoltzTraP2 interpolated the bands from 728 irreducible k-points. The sums over the Fermi surface are at 300 K, without spin–orbit coupling. The plasma frequency is Drude's, unscreened. All electrons are taken to have one mean free path λ, which isn't calculated. Correlations that make electrons heavier are left out.", "These are the figures of the magnetic order that is given, and can change much with that order.", "The remaining notes are on the crystal's structure and ground state.", "r²SCAN can give a metal moments that are too large, or that the real one lacks, and can choose the wrong order."], "values": {"plasma_frequency_eV": 2.73, "rms_fermi_velocity_1e5_m_per_s": 2.25, "resistivity_times_mean_free_path_1e-16_ohm_m2": 16.3, "lowest_plasma_frequency_eV": 2.58, "highest_plasma_frequency_eV": 3.01, "resistivity_times_mean_free_path_along_best_axis_1e-16_ohm_m2": 14.1, "resistivity_times_mean_free_path_along_worst_axis_1e-16_ohm_m2": 17.7, "spin_polarisation_of_current_percent": 3}, "structure": {"cell": {"a": 5.628, "c": 10.756}, "sites": [["Mn", "4c", 0, 0, 0], ["Mn", "16l", 0.1703, 0.6703, 0.1324], ["B", "8h", 0.3816, 0.8816, 0], ["As", "4a", 0, 0, 0.25]], "relaxed_in": "r²SCAN", "starting_structure": "a guess, made by putting other elements into another crystal's structure, and relaxing or resizing it with learned potentials"}, "ground_state": {"method": "r²SCAN", "program": "dft", "energy_above_hull_meV_per_atom": 79, "magnetic_order": "ferromagnetic"}, "notes_on_the_results": {"notes": ["The plasma frequency is 2.58 eV in the ab plane and 3.01 along c, with a root mean square of 2.73.", "The resistivity times λ is 17.7 × 10⁻¹⁶ Ω m² in the ab plane and 14.1 along c, with a harmonic mean of 16.3.", "The mean plasma frequency is 1.96 eV for the majority spin and 1.91 eV for the minority spin, which add in squares. In these sums the two spins have 0.39 and 0.21 states per eV and atom, with root-mean-square velocities of 1.99 and 2.68 × 10⁵ m/s. With one relaxation time, the current's spin polarisation is 3%, in favour of the majority spin."]}, "run_times": {"this_property": ["r²SCAN single point with band energies, 8 runs (16 atoms, 600 k-points, spin-polarised): from 28 s (bands at 364 k-points) to 1.7 min (bands at 320 k-points) on 16 vCPUs, summing to 6.1 min.", "BoltzTraP2, band interpolation and Boltzmann transport, 4 runs (16 atoms): from 6 s (16 bands, 50 irreducible k-points) to 12 s (17 bands, 728 irreducible k-points) on 4 vCPUs (AMD EPYC), summing to 34 s.", "Together these used 1.7 vCPU-hours."]}}